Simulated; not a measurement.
{"property": "nucleation of a metal on a surface: a small cluster, flat against heaped", "metal": "In", "atoms": 5, "substrate": "monolayer WSe₂", "series": ["In clusters on monolayer WSe₂, by the number of atoms", "Clusters of 5 atoms on monolayer WSe₂, by the metal", "Clusters of 5 In atoms, by the substrate"], "slab": "It's one free-standing layer. Its cell has 48 atoms.", "method": "Plane-wave PAW DFT, with a dipole correction, a 2×2 k-mesh and 0.03 eV of Gaussian smearing, from which the energies are extrapolated to none. r²SCAN+rVV10 (cutoff 450 eV) chose the structures. PBEsol (420 eV) and rev-vdW-DF2 (420 eV) relaxed those again wherever they give a value, with no wider search. Each of these has its own lattice constant. In the DFT code each final energy had a search for lower electronic states with collinear spins, which doesn't try every magnetic order. There is no spin–orbit, zero-point or thermal term, and no vibrations were calculated. The free atom is in each method's lowest state, which needn't be the real atom's.", "search": "The learned potentials PET-MAD-S v1.6.0 and PET-OMat-S v1.0.0 (with D3) and a third one relaxed 490 random, grown and altered starts, and any that split or came within 4.3 Å of its periodic image was dropped. r²SCAN+rVV10 at 450 eV on a 1×1 k-mesh shifted off Γ began to relax 21 of their low structures, and went on with 8, of which 4 had the full settings. A potential also chose some of the relaxations' steps, but every structure here ends on DFT's own forces (at most 0.06 eV/Å, or 0.08 in the other relaxed methods).", "definitions": "A cluster is heaped if an atom sits on top of others, or stands over 1.2 Å above one and clearly further from the slab, so an upright one counts. Any other is called flat, and can be tilted, puckered or even three-dimensional. Either may be a saddle. One under which a bond of the slab has parted counts apart, as reacted. Reactions, alloying and defects weren't searched for. But for their difference, the energies are of the lower of flat and heaped, and a positive binding is a gain.", "known_errors": "This method missed our own marks against measurements. In r²SCAN+rVV10, dimers' binding on metals had a median error of 47% (0.09 eV; always guessing the measured median gives 34%), too strong in 6 of 14, with the right sign in 10 of 11 changes over 0.1 eV. Lone atoms' binding, nearly all on metals, had a median error of 26% (0.53 eV; always guessing the measured median gives 15%), too strong in 21 of 26, with the right sign in 48 of 62 changes over 0.1 eV. Whether the flat cluster of six is the lower gave the observed wetting in 50 of 59 pairs, and wrongly said 'wets' in 9 and 'does not wet' in 0, while guessing that metals alone are wetted gets 50. No nitride, silica or passivated face was among these. A search of twice the effort from another seed, on 25 random pairs of this sort, ended over 0.1 eV lower for 8 of 129 structures and as much higher for 1 (by at most 1.2 eV, or 11% of that one's binding against free atoms). It found 6 forms that the first hadn't, and missed 3. With a denser mesh (and a metal one layer thicker) or a wider sheet, the binding per atom of 12 clusters of four against free atoms moved by at most 0.09 eV (2%). Heaped less flat moved by at most 0.11 eV (10% of its mean size), but for one case whose new search missed the lowest heap, by 2.0 eV.", "doubts": ["Some of these results are doubtful; see the notes after them."], "energies_eV": {"heaped less flat, for the whole cluster (positive if flat is lower)": {"r²SCAN+rVV10": 0.0, "PBEsol": -0.09, "rev-vdW-DF2": 0.03}, "binding per atom, against lone adatoms": {"r²SCAN+rVV10": 0.79, "PBEsol": 0.8, "rev-vdW-DF2": 0.69}, "binding of the last atom, against a lone adatom": {"r²SCAN+rVV10": 0.84, "PBEsol": 0.9, "rev-vdW-DF2": 0.72}, "binding per atom, against free atoms": {"r²SCAN+rVV10": 1.7, "PBEsol": 1.77, "rev-vdW-DF2": 1.63}, "binding against two clusters, of 3 and 2 atoms": {"r²SCAN+rVV10": 1.81, "PBEsol": 1.93, "rev-vdW-DF2": 1.64}}, "agreement_on_the_sign": {"heaped less flat, for the whole cluster (positive if flat is lower)": "too close to tell, as a value is within 0.05 eV of zero", "binding per atom, against lone adatoms": "all 3 methods agree"}, "structures_in_r²SCAN+rVV10": {"surface_cell_ang": [[13.2, 0.0], [6.6, 11.43]], "flat": {"shape": "planar", "raised_atoms": 0, "distances_between_neighbours_ang": [2.91, 2.92, 2.95, 3.0, 3.05, 3.9], "each_atom's_nearest_in_the_slab_ang": ["Se 2.97", "Se 3.03", "Se 3.01", "Se 3.12, Se 3.22", "Se 3.15"], "heights_over_the_clean_slab's_highest_atom_but_H_ang": [2.91, 2.95, 2.99, 2.71, 2.9], "largest_move_of_a_slab_atom_but_H_ang": 0.05, "bader_charge_e": 0.67, "atoms'_Hirshfeld_moments_muB": [0.0, 0.2, 0.0, 0.1, 0.1], "moment_of_the_cell_muB": 1.0, "highest_filled_and_lowest_empty_level_on_the_mesh_from_the_vacuum_eV": [-3.72, -3.52], "binding_within_the_cluster_lifted_off_and_frozen_eV": 6.7, "binding_of_that_frozen_cluster_to_the_slab_eV": 1.81, "distance_to_its_periodic_image_ang": 7.4, "atoms_from_its_middle_ang": ["In 1.68 -2.23 0.02", "In -0.16 1.20 0.06", "In 2.72 0.58 0.10", "In -3.09 2.00 -0.18", "In -1.15 -1.55 0.00"], "nearest_slab_atoms_ang": ["Se 1.16 -2.25 -2.91", "Se 2.79 0.60 -2.91", "Se -0.48 0.60 -2.89", "Se -3.78 0.60 -2.89", "Se -2.13 -2.25 -2.90", "Se -2.13 3.46 -2.89"]}, "heaped": {"shape": "three-dimensional", "raised_atoms": 1, "distances_between_neighbours_ang": [2.84, 2.94, 2.95, 3.0, 3.08, 3.25, 3.43, 3.6], "each_atom's_nearest_in_the_slab_ang": ["Se 3.42", "Se 3.07, Se 3.40", "Se 3.07", "Se 5.22", "Se 2.97"], "heights_over_the_clean_slab's_highest_atom_but_H_ang": [3.07, 2.75, 2.97, 4.99, 2.82], "largest_move_of_a_slab_atom_but_H_ang": 0.02, "bader_charge_e": 0.48, "atoms'_Hirshfeld_moments_muB": [0.1, 0.2, 0.0, 0.3, 0.1], "moment_of_the_cell_muB": 1.0, "highest_filled_and_lowest_empty_level_on_the_mesh_from_the_vacuum_eV": [-4.11, -3.73], "binding_within_the_cluster_lifted_off_and_frozen_eV": 6.95, "binding_of_that_frozen_cluster_to_the_slab_eV": 1.55, "distance_to_its_periodic_image_ang": 8.7, "atoms_from_its_middle_ang": ["In -1.82 -1.16 -0.25", "In 1.55 -1.69 -0.57", "In 1.48 1.55 -0.35", "In 0.31 -0.47 1.67", "In -1.51 1.77 -0.50"], "nearest_slab_atoms_ang": ["Se -1.41 0.86 -3.33", "Se 0.23 -1.99 -3.33", "Se 1.86 0.85 -3.32", "Se 3.53 -2.00 -3.31", "Se -3.07 -2.00 -3.32"]}}, "lone_adatom": {"binding_against_the_free_atom_eV": {"r²SCAN+rVV10": 0.91, "PBEsol": 0.98, "rev-vdW-DF2": 0.94}, "in_r²SCAN+rVV10": {"each_atom's_nearest_in_the_slab_ang": ["Se 2.96, Se 2.97"], "heights_over_the_clean_slab's_highest_atom_but_H_ang": [2.43], "largest_move_of_a_slab_atom_but_H_ang": 0.04, "bader_charge_e": 0.45, "atoms'_Hirshfeld_moments_muB": [0.3], "moment_of_the_cell_muB": 1.0, "highest_filled_and_lowest_empty_level_on_the_mesh_from_the_vacuum_eV": [-3.47, -3.2]}}, "free_atom's_unpaired_electrons": {"r²SCAN+rVV10": 1.0, "PBEsol": 1.0, "rev-vdW-DF2": 1.0, "HSE06+D3(BJ)": 1.0}, "clean_slab_in_r²SCAN+rVV10": {"band_edges_from_the_vacuum_on_a_3x3_mesh_through_Gamma_eV": [-5.35, -3.64]}, "other_runs": "Those of the lone adatom, the clean slab and the other references are in this pair's record of two atoms, and each smaller cluster's in its own.", "notes_on_the_results": {"doubts": ["With 5 In a learned potential gave a lower structure that came too near its periodic image, such as an endless chain, so a larger cell may hold a lower and longer shape.", "The program questioned the state or energy of the heaped cluster of 4 in HSE06+D3(BJ) (dispersion_reference_change)."]}, "run_times": ["relaxations with a learned potential, and not DFT, 5 runs (53 atoms): 1 to 22 s each on one shared H100.", "search for a cluster's structures on the learned potential PET-MAD-S v1.6.0 (53 atoms): 219 s on 8 vCPUs (AMD EPYC).", "search for a cluster's structures on the learned potential PET-OMat-S v1.0.0 (53 atoms): 161 s on 8 vCPUs (AMD EPYC).", "r²SCAN+rVV10 points of a first look at a cluster, in the DFT code, 9 runs (53 atoms): 107 to 378 s each on 8 vCPUs (AMD EPYC, AMD EPYC 9755, Intel Xeon).", "r²SCAN+rVV10 points of a first look at a cluster (first steps chosen on PET-MAD-S v1.6.0, corrected to them), in the DFT code, 7 runs (53 atoms): 157 to 487 s each on 8 vCPUs (AMD EPYC, Intel Xeon).", "r²SCAN+rVV10 points of a first look at a cluster (first steps chosen on PET-OMat-S v1.0.0, corrected to them), in the DFT code, 5 runs (53 atoms): 125 to 301 s each on 8 vCPUs (AMD EPYC, AMD EPYC 9755, Intel Xeon).", "r²SCAN+rVV10 points that relax a cluster (first steps chosen on PET-OMat-S v1.0.0, corrected to them), in the DFT code, 3 runs (53 atoms): 54 to 698 s each on 8 vCPUs (AMD EPYC, Intel Xeon).", "r²SCAN+rVV10 points that relax a cluster, in the DFT code, 3 runs (53 atoms): 233 to 337 s each on 8 vCPUs (AMD EPYC, AMD EPYC 9755, Intel Xeon).", "r²SCAN+rVV10 points that relax a cluster (first steps chosen on PET-MAD-S v1.6.0, corrected to them), in the DFT code, 2 runs (53 atoms): 499 to 691 s each on 8 vCPUs (Intel Xeon).", "r²SCAN+rVV10 points that relax a cluster, with the search for lower states (first steps chosen on PET-OMat-S v1.0.0, corrected to them), in the DFT code, 2 runs (53 atoms): 328 to 548 s each on 16 vCPUs (AMD EPYC, Intel Xeon).", "r²SCAN+rVV10 points that relax a cluster, with the search for lower states, in the DFT code, 2 runs (53 atoms): 389 to 397 s each on 16 vCPUs (AMD EPYC, Intel Xeon).", "PBEsol points that relax a cluster, with the search for lower states (first steps chosen on PET-OMat-S v1.0.0, corrected to them), in the DFT code, 2 runs (53 atoms): 206 to 337 s each on 16 vCPUs (Intel Xeon).", "rev-vdW-DF2 points that relax a cluster, with the search for lower states (first steps chosen on PET-OMat-S v1.0.0, corrected to them), in the DFT code, 2 runs (53 atoms): 218 to 515 s each on 16 vCPUs (Intel Xeon).", "r²SCAN+rVV10 single points of a cluster lifted off its slab, with the search for lower states, in the DFT code, 2 runs (5 atoms): 171 to 336 s each on 8 vCPUs (Intel Xeon)."]}